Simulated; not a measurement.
{"formula": "YPd5S", "space_group": "P4/mmm", "property": "plasma frequency and Fermi velocity", "method": {"name": "r²SCAN", "program": "The DFT code and BoltzTraP2 26.3.1", "known_error": "In our tests on 28 metals, its plasma frequencies missed the measured ones by 13% in the median and were mostly too high, most of all in the magnets Fe and FeSn, at 1.7 and 2.6 times the measured."}, "notes": ["BoltzTraP2 interpolated the bands from 1071 irreducible k-points. The sums over the Fermi surface are at 300 K, without spin–orbit coupling. The plasma frequency is Drude's, unscreened. All electrons are taken to have one mean free path λ, which isn't calculated. Correlations that make electrons heavier are left out."], "structure": {"cell": {"a": 4.065, "c": 7.015}, "sites": [["Y", "1a", 0, 0, 0], ["Pd", "1c", 0.5, 0.5, 0], ["Pd", "4i", 0, 0.5, 0.2953], ["S", "1d", 0.5, 0.5, 0.5]], "relaxed_in": "r²SCAN", "starting_structure": "a guess, made by putting other elements into a structure that a learned potential had relaxed, and scaling its cell"}, "values": {"plasma_frequency_eV": 2.95, "rms_fermi_velocity_1e5_m_per_s": 2.94, "resistivity_times_mean_free_path_1e-16_ohm_m2": 19.4, "lowest_plasma_frequency_eV": 2.86, "highest_plasma_frequency_eV": 2.99, "resistivity_times_mean_free_path_along_best_axis_1e-16_ohm_m2": 18.0, "resistivity_times_mean_free_path_along_worst_axis_1e-16_ohm_m2": 23.1}, "ground_state": {"method": "r²SCAN", "program": "dft", "energy_above_hull_meV_per_atom": 125, "magnetic_order": "none"}, "notes_on_the_results": {"notes": ["The plasma frequency is 2.99 eV in the ab plane and 2.86 along c, with a root mean square of 2.95. On their own k-mesh, these sums have 0.64 states per eV and atom at the Fermi level.", "The resistivity times λ is 18.0 × 10⁻¹⁶ Ω m² in the ab plane and 23.1 along c, with a harmonic mean of 19.4."]}, "run_times": {"this_property": ["r²SCAN single point with band energies, 2 runs (7 atoms, 384 k-points): 14 s (bands at 75 k-points) and 16 s (bands at 175 k-points) on 4 vCPUs (AMD EPYC).", "r²SCAN single point with band energies, 5 runs (7 atoms, 384 k-points): from 8 s (bands at 405 k-points) to 13 s (bands at 1,071 k-points) on 16 vCPUs (AMD EPYC), summing to 54 s.", "BoltzTraP2, band interpolation and Boltzmann transport, 4 runs (7 atoms, 4 bands): from 3 s (75 irreducible k-points) to 11 s (1,071 irreducible k-points) on 4 vCPUs (AMD EPYC), summing to 25 s.", "Together these used 18 vCPU-minutes."]}}